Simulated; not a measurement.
{"series": "Ordered monolayers: R–OH → RO* + H*; bare rutile SnO₂(110); 2.33 molecules per nm²", "what_changes": "the tail", "about": "These values are gathered from the members' own records, and the series may have further members that aren't given here. A pair of members is compared in the methods that have both. The methods disagree on it if two put it in opposite orders, each by more than any stated margin, and it's otherwise too close to tell if one is within that margin. Signs are counted likewise. A percentage is null where the mean size is within the margin. Agreement between methods doesn't show that they're right.", "quantities": [{"quantity": "the energy of the equation, per molecule, in eV", "methods_and_checks": ["Plane-wave PAW DFT in VASP 6.6.1, at 0 K with no vibrations. rev-vdW-DF2 relaxed the structures, and r²SCAN+rVV10, optB88-vdW and BEEF-vdW are single points on those. These calculations missed our marks against measured monolayers, as their changes of work function are off by 69 to 87%, mostly too negative, and their energies are unchecked. A second, harder search of 55 random layers found a packing over 0.1 eV lower for 3 of them, by up to 0.3 eV (16%). It moved their changes of work function, which depend strongly on the packing, by about 0.14 eV (12%) on average, and by up to 1.6 eV."], "members": [{"member": "R = butyl", "rev-vdW-DF2": -2.1, "r²SCAN+rVV10": -2.38, "optB88-vdW": -2.29, "BEEF-vdW": -1.63}, {"member": "R = phenyl", "rev-vdW-DF2": -2.21, "r²SCAN+rVV10": -2.55, "optB88-vdW": -2.41, "BEEF-vdW": -1.68}, {"member": "R = octyl", "rev-vdW-DF2": -2.39, "r²SCAN+rVV10": -2.64, "optB88-vdW": -2.71, "BEEF-vdW": -1.94}, {"member": "R = 1H,1H,2H,2H-perfluorodecyl", "rev-vdW-DF2": -2.4, "r²SCAN+rVV10": -2.79, "optB88-vdW": -2.91, "BEEF-vdW": -2.18}, {"member": "R = dodecyl", "rev-vdW-DF2": -2.74, "r²SCAN+rVV10": -3.0, "optB88-vdW": -3.2, "BEEF-vdW": -2.22}, {"member": "R = octadecyl", "rev-vdW-DF2": -3.27, "r²SCAN+rVV10": -3.55, "optB88-vdW": -3.94, "BEEF-vdW": -2.62}], "agreement": {"margin": 0.1, "all methods": {"on_each_member's_sign": {"agree": 6, "disagree": 0}, "on_each_pair's_order": {"agree": 11, "disagree": 0, "too_close_to_tell": 4}}, "r²SCAN+rVV10 against rev-vdW-DF2": {"on_each_member's_sign": {"agree": 6, "disagree": 0}, "on_each_pair's_order": {"agree": 13, "disagree": 0, "too_close_to_tell": 2}, "mean_difference": -0.3, "mean_absolute_difference_as_percent_of_the_mean_size": 11.9, "mean_absolute_difference_in_changes_between_members_as_percent_of_their_mean_size": 12.6}, "optB88-vdW against rev-vdW-DF2": {"on_each_member's_sign": {"agree": 6, "disagree": 0}, "on_each_pair's_order": {"agree": 14, "disagree": 0, "too_close_to_tell": 1}, "mean_difference": -0.392, "mean_absolute_difference_as_percent_of_the_mean_size": 15.6, "mean_absolute_difference_in_changes_between_members_as_percent_of_their_mean_size": 46.6}, "BEEF-vdW against rev-vdW-DF2": {"on_each_member's_sign": {"agree": 6, "disagree": 0}, "on_each_pair's_order": {"agree": 12, "disagree": 0, "too_close_to_tell": 3}, "mean_difference": 0.473, "mean_absolute_difference_as_percent_of_the_mean_size": 18.8, "mean_absolute_difference_in_changes_between_members_as_percent_of_their_mean_size": 32.8}}}, {"quantity": "the change of work function, in eV", "methods_and_checks": ["Plane-wave PAW DFT in VASP 6.6.1, at 0 K with no vibrations. rev-vdW-DF2 relaxed the structures, and r²SCAN+rVV10, optB88-vdW and BEEF-vdW are single points on those. These calculations missed our marks against measured monolayers, as their changes of work function are off by 69 to 87%, mostly too negative, and their energies are unchecked. A second, harder search of 55 random layers found a packing over 0.1 eV lower for 3 of them, by up to 0.3 eV (16%). It moved their changes of work function, which depend strongly on the packing, by about 0.14 eV (12%) on average, and by up to 1.6 eV."], "members": [{"member": "R = butyl", "rev-vdW-DF2": -1.25, "r²SCAN+rVV10": -1.31, "optB88-vdW": -1.25, "BEEF-vdW": -1.19}, {"member": "R = phenyl", "rev-vdW-DF2": -1.38, "r²SCAN+rVV10": -1.41, "optB88-vdW": -1.39, "BEEF-vdW": -1.34}, {"member": "R = octyl", "rev-vdW-DF2": -1.24, "r²SCAN+rVV10": -1.28, "optB88-vdW": -1.24, "BEEF-vdW": -1.19}, {"member": "R = 1H,1H,2H,2H-perfluorodecyl", "rev-vdW-DF2": -0.28, "r²SCAN+rVV10": -0.3, "optB88-vdW": -0.28, "BEEF-vdW": -0.23}, {"member": "R = dodecyl", "rev-vdW-DF2": -1.24, "r²SCAN+rVV10": -1.27, "optB88-vdW": -1.23, "BEEF-vdW": -1.18}, {"member": "R = octadecyl", "rev-vdW-DF2": -1.24, "r²SCAN+rVV10": -1.27, "optB88-vdW": -1.23, "BEEF-vdW": -1.18}], "agreement": {"margin": 0.3, "all methods": {"on_each_member's_sign": {"agree": 5, "disagree": 0, "too_close_to_tell": 1}, "on_each_pair's_order": {"agree": 5, "disagree": 0, "too_close_to_tell": 10}}, "r²SCAN+rVV10 against rev-vdW-DF2": {"on_each_member's_sign": {"agree": 5, "disagree": 0, "too_close_to_tell": 1}, "on_each_pair's_order": {"agree": 5, "disagree": 0, "too_close_to_tell": 10}, "mean_difference": -0.035, "mean_absolute_difference_as_percent_of_the_mean_size": 3.2, "mean_absolute_difference_in_changes_between_members_as_percent_of_their_mean_size": 4.2}, "optB88-vdW against rev-vdW-DF2": {"on_each_member's_sign": {"agree": 5, "disagree": 0, "too_close_to_tell": 1}, "on_each_pair's_order": {"agree": 5, "disagree": 0, "too_close_to_tell": 10}, "mean_difference": 0.00167, "mean_absolute_difference_as_percent_of_the_mean_size": 0.5, "mean_absolute_difference_in_changes_between_members_as_percent_of_their_mean_size": 2.4}, "BEEF-vdW against rev-vdW-DF2": {"on_each_member's_sign": {"agree": 5, "disagree": 0, "too_close_to_tell": 1}, "on_each_pair's_order": {"agree": 5, "disagree": 0, "too_close_to_tell": 10}, "mean_difference": 0.0533, "mean_absolute_difference_as_percent_of_the_mean_size": 4.8, "mean_absolute_difference_in_changes_between_members_as_percent_of_their_mean_size": 2.5}}}]}